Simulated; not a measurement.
{"property": "local vibrational modes of a defect", "host": "hexagonal La₂O₃", "formula": "La2O3", "defect": "Y on a site of La paired with an interstitial O", "symbol": "Y_La–O_i", "charge": "0", "space_group_of_the_host": "P-3m1", "series": ["Local modes of an interstitial O paired with another defect, in hexagonal La₂O₃", "Local modes of Y_La–O_i in hexagonal La₂O₃, by charge", "Local modes of Y_La–O_i(0) across hosts"], "method": "Every value is calculated by DFT, and not measured, in the plane-wave PAW program VASP 6.6.1, and is in the meta-GGA r²SCAN unless it's under another method's name. The cell has 70 sites, on the lattice of r²SCAN in our DFT code, with one mean-value k-point, a cutoff of 500 eV and the PAW files La_GW, O_GW_new and Y_sv. Each run began with a rough one in PBEsol. The form and spin that it starts from were the lowest at this charge in HSE06, in a search of many sites, shapes and spins in our DFT code, on an earlier build, in which this charge is stable for some Fermi levels. That leaves out states whose carrier spreads into the host's bands. Such a search misses a lower form in about 4% of cases. r²SCAN relaxed that start, and moved the light atom (O#1) by ±0.02 Å along three axes. The other force constants began as the perfect supercell's in r²SCAN, with guessed springs for new bonds. Those that a local mode needs were then calculated, by further moves along it, until at least 95% of it lay along calculated moves. That analysis is by our own code. To compare methods, the screened hybrid HSE06 and the GGAs PBEsol and RPBE were each set to relax the defect in that cell, and to move it there along the highest of those modes, up to three (only the highest of a degenerate set), allowing for a small change in their shape. All keep that one lattice. Each method's own would change its values. There is no dispersion term, spin–orbit coupling, temperature or zero-point expansion of the lattice.", "lab_check": "For modes of heavier atoms, r²SCAN passed a check against 45 measured lines in semiconductors, with none in an oxide. It found no mode for one. Its harmonic values of the rest were 2.0% off on average and 9% at worst, and its changes between defects in one host were 8% off, with the right sign in 269 of the 270 that were over 3%. HSE06 was about 2% off, and PBEsol and RPBE 3 to 4% too low. Over both H and heavier atoms, 45 isotope shifts were 4.6% off. Most of the measured lines were read in abstracts, reviews and tables, and no mode in a gap of the host's bands was among them.", "known_error": "In 95 defects in oxides, nitrides and other crystals with wide gaps, a cell of about twice this size changed local modes by 0.5% on average and 2.6% at most, but for one that relaxed otherwise. A 2×2×2 k-mesh changed those of about 120 defects by 0.2% on average and 3% at most. Harder PAW files at 950 eV changed 115 defects' modes by 0.5% on average and 7% at most. Moving every atom changed three defects' by at most 0.2%. A mode near a band's edge can count as local in one cell and not in another, and one can be missed if it's weakly localised, above all in a gap, or if it lies mostly on a displaced neighbour. Under 1,000 cm⁻¹ HSE06's values, which come from its forces, are now and then rough. ", "definitions": "A local mode here lies outside the perfect crystal's phonon bands (over 1% above their top, or in a gap and 2.5% clear of them), and has at least 30% of its kinetic energy on the light atoms and their neighbours. The defect's other atoms may have modes of their own, which are given apart, and only where they were calculated and lie over 2% above the bands. The point group is that of the atoms within about 3 Å of the defect, to 0.05 Å. Modes that it makes degenerate are given as one, at their mean, since the cell's shape and its k-points can split them, and can lower the point group too. Wavenumbers are harmonic unless they're called anharmonic, and are for each element's commonest isotope. Whether a mode shows in infrared absorption or Raman scattering isn't calculated. A light atom's force constants and own wavenumbers are with every other atom held, along its three principal axes, and aren't lines of a spectrum. Its quartiles are those of the wavenumbers among which its kinetic energy along that axis is shared once all atoms move. Inside the host's bands these are rough, since they rest mostly on the perfect crystal's force constants, and are no sharp lines. A small v is a vacancy.", "structure_in_r²SCAN": {"shape": "One Y lies on a 7-fold site of La, with 7 O at 2.22 to 2.95 Å. One O lies 0.81 Å from a 6-fold site of O, with 1 O at 1.46 Å, 1 Y at 2.32 Å and 3 La at 2.49 to 3.12 Å. Those two atoms are 2.32 Å apart.", "point_group": "C1", "atoms_Å": {"O#1": "0.000 0.000 0.000", "O#2": "1.138 0.413 0.814", "Y#3": "-1.439 1.279 -1.296", "La#4": "0.600 -2.121 -1.149", "La#5": "-1.324 -0.953 1.976", "La#6": "2.591 1.346 -1.109"}, "largest_force_left_eV/Å": 0.009}, "electrons_in_r²SCAN": {"net_spin_μB": 0, "least_gap_within_one_spin_at_the_k_point_eV": 4.32, "energies_of_other_net_spins_above_it_unrelaxed_eV": {"2 μB": 4.19}}, "top_of_the_host's_phonon_bands_in_r²SCAN": "552 cm⁻¹, from the force constants of a perfect cell of 120 sites. Those lack the long-range field of the longest longitudinal optical waves, which may lie higher, or in a gap. Without that field a gap among the optical bands can also close, and a mode in it then isn't listed.", "local_modes": [{"r²SCAN_wavenumber_cm⁻¹": 928, "degeneracy": 1, "lies": "68% above the host's phonon bands", "motion": "It mainly stretches O#2–O#1.", "shares_of_its_kinetic_energy": {"O#1": 0.5, "O#2": 0.49}, "moves_for_a_longest_of_1": {"O#1": "-0.78 -0.23 -0.58", "O#2": "0.77 0.25 0.57"}, "changes_of_bonds_with_those_moves": {"O#1–O#2": 1.99, "O#1–Y#3": -0.69, "O#1–La#4": -0.28, "O#1–La#6": 0.54}, "direction_of_O#1's_move": "55° from the c axis", "isotopes_in_r²SCAN": [{"change": "¹⁸O in place of ¹⁶O at O#1", "wavenumber_cm⁻¹": 901, "shift_cm⁻¹": -26.2}, {"change": "¹⁸O in place of ¹⁶O at O#2", "wavenumber_cm⁻¹": 902, "shift_cm⁻¹": -25.8}], "by_method_cm⁻¹": {"r²SCAN": 928, "HSE06": 1017, "PBEsol": 898, "RPBE": 880}, "methods'_range_as_%_of_their_mean": 14.6}], "light_atoms_in_r²SCAN": [{"atom": "O#1", "neighbours_Å": {"O#2": 1.459, "Y#3": 2.321, "La#4": 2.486, "La#5": 2.563, "La#6": 3.123}, "principal_axes": [{"axis": "-0.77 -0.20 -0.60", "force_constant_eV/Å²": 27.7, "own_wavenumber_cm⁻¹": 687, "quartiles_cm⁻¹": [270, 930, 930]}, {"axis": "0.17 -0.98 0.11", "force_constant_eV/Å²": 7.6, "own_wavenumber_cm⁻¹": 359, "quartiles_cm⁻¹": [350, 360, 370]}, {"axis": "-0.61 -0.01 0.79", "force_constant_eV/Å²": 4.88, "own_wavenumber_cm⁻¹": 288, "quartiles_cm⁻¹": [280, 290, 290]}]}], "bonds_by_method_Å": {"O#1–O#2": {"r²SCAN": 1.459, "HSE06": 1.433, "PBEsol": 1.457, "RPBE": 1.471}}, "host_crystal": {"primitive_cell_Å": ["3.9352 0.0000 0.0000", "-1.9676 3.4080 0.0000", "0.0000 0.0000 6.1270"], "supercell_matrices": {"70 sites": [[2, -1, 0], [-1, -3, -1], [1, 3, -1]]}}, "run_times": ["r²SCAN relaxation, force constants and local modes, in VASP, in the small cell (71 atoms): 3,978 s on 16 vCPUs (AMD EPYC).", "HSE06 relaxation and displacements, in VASP, in the small cell (71 atoms): 4,389 s on 32 vCPUs (Intel Xeon).", "PBEsol relaxation and displacements, in VASP, in the small cell (71 atoms): 1,649 s on 16 vCPUs (AMD EPYC).", "RPBE relaxation and displacements, in VASP, in the small cell (71 atoms): 1,212 s on 16 vCPUs (Intel Xeon).", "r²SCAN single point at another spin, in VASP, in the small cell (71 atoms): 746 s on 16 vCPUs (Intel Xeon)."]}